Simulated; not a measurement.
{"reaction": "GeCl4 + SiH2I2 → GeCl3I + SiH2ClI", "what": "Exchange of ligands in the gas: Cl on Ge changes places with I on the Si of SiH2I2.", "about": "One reaction of two uncharged molecules in the gas. The first is a precursor for atomic layer or chemical vapour deposition, a fragment of one or the product of its earlier exchanges, and the other a co-reactant, etchant, by-product or radical that it may meet. Such reactions run where doses overlap, and are only analogues of those on a surface. The reaction was listed by rule, so the same pair may react faster in another way, and its molecules may never have been made. Each is taken as a monomer, though some, such as BH3 and many of Al's, dimerise. Formulas show which atoms are joined, and no multiple bonds.", "method": {"program": "PySCF 2.15.1, in Gaussian basis sets with density fitting. Elements beyond Kr have scalar-relativistic core potentials, and lighter ones no relativity.", "search": "The learned potential OrbMol-v2 searched each molecule's shapes, conformers and spins. It sought the path from random guesses with the bonds half made, and by drawing the free molecules together, and followed each saddle down on both sides. Isomers of one complex are taken to interconvert freely.", "structures": "The lowest few forms of each molecule and the lowest path's saddles were relaxed in ωB97X-D3(BJ), in def2-TZVP with def2-SVP on C and H. So were that path's intermediates, and the reactants' complex and the deepest one where the potential binds them by over 34 kJ/mol, in one whole spin. That functional also gave the harmonic vibrations (by finite differences), the dipoles, the Mayer bond orders and the Hirshfeld charges, whose free atoms are spherical, spin-restricted Hartree–Fock ones.", "energies": "Single points on those structures in def2-TZVPD, with no counterpoise correction. ωB97M-V is the main method, and each molecule has the spin that is lowest in it. Open shells are unrestricted, and so is a singlet saddle, pair's complex or molecule with a partly filled d shell, where ωB97X-D3(BJ) finds that lower. Those states were tested for stability only in that functional, from which the others start. The d⁰ molecules of Cr, Ru and Os were tested too, unless a doubt says otherwise, but are taken as open shells only where all four functionals prefer that by 8 kJ/mol or more, since exact exchange favours it. Other singlet molecules are restricted and untested. r²SCAN has no exact exchange, and usually puts barriers too low. Spin–orbit coupling is left out, but for the levels of free O, OH and halogen atoms, which are from separate first-order PBE0 runs in our DFT code.", "CCSD(T)": "On restricted Hartree–Fock orbitals with a frozen core, in def2-TZVPP, plus MP2's change on going to def2-QZVPP. It isn't extrapolated to a complete basis. Transition metals' outer s and p shells, and the d shells of Ga to Br and In to I, are correlated in these valence bases with no counterpoise correction, which overbinds their saddles and complexes (by up to 26 kJ/mol, or 39%, in a few tests in MP2).", "thermal_terms": "Ideal gases at 1 bar, of rigid rotors with unscaled harmonic vibrations, each in one conformer. The entropy of modes under about 100 cm⁻¹ is damped by Grimme's formula. All the methods share these terms.", "rates": "Transition-state theory from the free reactants over each saddle, with Eckart's tunnelling. That is in series with their meeting, as hard spheres 5 Å across, and with the products' parting, by detailed balance with such a meeting (or for a single product, with its falling apart at kT/h). They're forward rates, in the limit of high pressure, with any complex in a steady state. An error of 10 kJ/mol changes one eightfold at 300 °C. The shared entropies' error can be tenfold too, and isn't in the spread."}, "known_errors": ["Against measurements on small molecules, ωB97M-V missed three of our five marks. Its reaction enthalpies are off by 7 kJ/mol on average (8%) in 27 cases with no transition metal, which passed, and by 20 (24%) in 14 with one, which missed. Its 16 rates of abstraction are off threefold on average, which passed. Its 12 other rates are off twentyfold, and their changes between like cases by 106%, which missed. The worst are its only two of transition metals: Ti(NMe2)4 with NH3 is ten million times too slow, for no known reason, and Fe(CO)4 with H2, which changes spin, 20,000 times too fast. Its 20 activation energies are off by 7 kJ/mol (42%), which missed. In that order CCSD(T), which lacks that Ti case, is off by 6%, 16%, elevenfold, eightfold and 21%. Four more cases have no calculated rate. Nearly all the rates are of silanes and germanes, and none is of Mo, W, Ru, Rh or Ir, nor of an exchange between centres, a silylation, an addition to an oxo or a transfer of O.", "In 47 random cases with a rate, most of them small, a separate search from other random starts gave one over ten times higher in 1 (2%), by 300,000 times, and over ten times lower in 2.", "DFT refines only the potential's lowest saddle for a stage, unless that fails. "], "molecules": {"GeCl4": {"spin": "singlet", "reacting_bonds": ["Ge–Cl 2.11 Å, order 1.12"], "charges_e": ["Ge +0.42"], "dipole_D": 0.0, "symmetry_number": 12}, "SiH2I2": {"spin": "singlet", "reacting_bonds": ["Si–I 2.41 Å, order 1.18"], "charges_e": ["Si +0.24"], "dipole_D": 0.84, "symmetry_number": 2}, "GeCl3I": {"spin": "singlet", "reacting_bonds": ["Ge–I 2.45 Å, order 1.11"], "charges_e": ["Ge +0.36"], "dipole_D": 1.1, "symmetry_number": 3}, "SiH2ClI": {"spin": "singlet", "reacting_bonds": ["Si–Cl 2.04 Å, order 1.18"], "charges_e": ["Si +0.30"], "dipole_D": 1.06, "symmetry_number": 1}}, "reaction_enthalpy_at_298_K_kJ_mol": {"ωB97M-V": -21.9, "PW6B95-D3(BJ)": -22.4, "PBE0-D3(BJ)": -20.4, "r²SCAN-D4": -21.1, "CCSD(T)": -20.9, "range": "2.0 kJ/mol, 9% of their mean size", "signs": "agree"}, "of_which_zero_point_kJ_mol": 0.4, "reaction_entropy_at_298_K_J_mol_K": 17.5, "ωB97M-V_reaction_free_energy_at_1_bar_kJ_mol": {"100 °C": -28.4, "200 °C": -30.0, "300 °C": -31.6, "400 °C": -33.2}, "paths": [{"whole_spin": "singlet", "tries": 192, "path": "The lowest found. A lower one may exist.", "stages": [{"saddle_between": "the reactants' complex and the products' complex, by descents in DFT", "imaginary_mode_cm-1": "102i", "enthalpy_over_the_free_reactants_at_298_K_kJ_mol": {"ωB97M-V": 147.2, "PW6B95-D3(BJ)": 131.5, "PBE0-D3(BJ)": 129.5, "r²SCAN-D4": 136.6, "CCSD(T)": 151.9, "range": "22.4 kJ/mol, 16% of their mean size", "signs": "agree"}, "of_which_zero_point_kJ_mol": 1.3, "entropy_at_298_K_J_mol_K": -169.0, "parting": ["Ge–Cl 2.59 Å, order 0.46", "Si–I 2.53 Å, order 0.82"], "forming": ["Ge–I 2.57 Å, order 0.77", "Si–Cl 2.39 Å, order 0.62"], "charge_on_the_first_reactants_atoms_e": -0.19, "structure_Å": "Cl 0.00 0.00 0.00; Ge 1.96 -0.32 -0.72; Cl 2.69 1.73 -0.78; Cl 2.22 -0.87 -2.74; Cl 1.54 -2.83 -0.26; I 3.81 -0.92 0.97; Si 3.25 -3.37 1.32; H 2.18 -3.65 2.27; H 3.78 -4.30 0.32; I 5.19 -3.45 2.93"}]}], "rates": {"°C": [100, 200, 300, 400], "log10_rate_constant_cm3_per_molecule_and_s": {"ωB97M-V": [-36.0, -31.5, -28.6, -26.6], "PW6B95-D3(BJ)": [-33.8, -29.8, -27.2, -25.3], "PBE0-D3(BJ)": [-33.5, -29.6, -27.0, -25.2], "r²SCAN-D4": [-34.5, -30.4, -27.6, -25.7], "CCSD(T)": [-36.6, -32.0, -29.0, -26.9], "range": [3.1, 2.4, 2.0, 1.7]}, "ωB97M-V_log10_chance_per_collision": [-26.3, -21.9, -19.0, -17.0], "ωB97M-V_limited_at_300_°C_by": "a saddle", "ωB97M-V_tunnelling_factor_at_the_highest_saddle": [1.0, 1.0, 1.0, 1.0]}, "run_times": ["search over shapes, conformers and spins, with the learned potential OrbMol-v2, 4 runs (5 atoms): 13 to 18 s each on 4 vCPUs (AMD EPYC).", "ωB97X-D3(BJ) relaxations and vibrations, and single points in four functionals, in PySCF, 2 runs (5 atoms): 176 to 207 s each on 8 vCPUs (AMD EPYC, Intel Xeon).", "ωB97X-D3(BJ) relaxations and vibrations, and single points in four functionals, in PySCF, 2 runs (5 atoms): 95 to 118 s each on 4 vCPUs (AMD EPYC).", "search for a reaction's path, with the learned potential OrbMol-v2, 2 runs (10 atoms): 157 to 387 s each on 16 vCPUs (AMD EPYC, Intel Xeon).", "ωB97X-D3(BJ) saddle search and vibrations, and single points in four functionals, in PySCF (10 atoms): 3,773 s on 16 vCPUs (AMD EPYC).", "CCSD(T) in a triple-zeta basis, and MP2 in that and a quadruple-zeta one, in PySCF (10 atoms): 4,746 s on 32 vCPUs (Intel Xeon).", "CCSD(T) in a triple-zeta basis, and MP2 in that and a quadruple-zeta one, in PySCF, 3 runs (5 atoms): 122 to 455 s each on 8 vCPUs (AMD EPYC).", "CCSD(T) in a triple-zeta basis, and MP2 in that and a quadruple-zeta one, in PySCF (5 atoms): 82 s on 4 vCPUs (AMD EPYC)."]}